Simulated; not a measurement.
{"material": "R-3m Bi₄Se₃(0001) on Pca2₁ HfO₂(100)", "family": "metals on semiconductors and insulators", "design": {"substrate": "HfO2 Pca2_1", "film": "Bi4Se3", "fit": 1}, "method": "One abrupt interface between two stoichiometric slabs in vacuum, at 0 K, with the film strained to the substrate. Indices are on the axes of each space group's standard setting. Each crystal was relaxed beforehand in r²SCAN+rVV10 in VASP. The learned potential PET-MAD ranked its faces and endings, and with D3 chose the arrangement, and but for magnetic metals and some other magnets set the film's thinning and inner displacements and each slab's far face, which DFT holds as they are. r²SCAN+rVV10 in our DFT code (PAW, 480 eV, dipole correction) relaxed up to 6 Å on each side of the interface, and the same atoms of each slab alone, for up to three pairs of endings. The values are those of the pair with the highest work of separation less the cost of its two cuts, which is the potential's less what the bare slabs gain in DFT. Band edges are those of the unstrained bulk crystals in HSE06, plus any spin–orbit shift from r²SCAN in VASP, lined up by the atoms' potentials in each slab's middle, and followed to the interface along any field there.", "check_against_measurements": {"summary": "The barriers were compared with published measurements on 249 pairs, whatever face was measured and with a pair's two barriers related by its measured gap, and were 0.45 eV off for electrons and 0.53 for holes (root mean square), with the largest misses on wide gaps. Their differences between two substrates under one metal beat predicting none, though for electrons only narrowly without the gaps of over 5 eV, but those between two metals on one substrate didn't: they were 0.44 eV off against 0.38, though 70% of those measured at 0.2 eV or more had the right sign. The works were compared with those of 62 pairs, mostly from liquid drops on ceramics or glass and then raised by 28% (the median by which the solid metals' calculated surface energies exceed their liquids' measured surface tensions), and were 0.76 J/m² too high on average, most of all on nitrides, SiC and diamond, and their differences were worse than predicting none (1.04 against 0.54 J/m²). The dipole is unchecked. Where two metals' barriers were calculated to differ by 0.65 eV or more, the measured difference was typically a third of that, so a ranking of metals is the calculation's, and may not hold in real contacts. The 25 electron barriers that were calculated at 0.6 eV or less, with 1.5 eV or more for holes, were 0.5 eV too low on average. About a fifth of the library was added after this comparison: most of its magnets, ordered alloys and semimetals, every crystal of over 24 atoms, and those with Pr, Nd or a noble gas. Eleven electron barriers with those metals, seven of them Cr's, were then 0.77 eV off, or 0.43 without Cr on BN, which was 2.2 eV too low. Three more were stopped unfinished.", "properties": {"electron barrier": {"bar": "missed, with an error in a change of substrate of 0.63 eV, against a bar of 0.40 and 1.31 for predicting no change", "least_change_taken_as_resolved": "0.65 eV"}, "hole barrier": {"bar": "missed, with an error in a change of substrate of 0.80 eV, against a bar of 0.40 and 1.71 for predicting no change", "least_change_taken_as_resolved": "0.8 eV"}}, "failed": {"a barrier's change between two metals on one substrate": "an error of 0.44 eV, against a bar of 0.40 and 0.38 for predicting no change", "work of separation": "an error in a change of 1.04 J/m², against a bar of 0.45 and 0.54 for predicting no change"}}, "known_limit": "Against measurements of liquid metals on crystals with a gap, this method's works of separation did worse than predicting no change. They are those of ideal, clean faces, and can be many times the measured ones, above all on diamond, SiC and nitrides.", "warnings": ["Nothing tests how far the two crystals would react in time, or whether this interface could be grown. Other faces, endings or oxygen contents can give very different values."], "caution": "Some of these results are doubtful; see the notes after them.", "substrate": {"formula": "HfO2", "space_group": "Pca2_1", "lattice_lengths_A": [5.223, 5.015, 5.037], "face": "(100)", "cells_in_the_ending": 1, "outer_planes_before_relaxing": "O, O at 0.5 Å, Hf at 1.1 Å, Hf at 1.4 Å (the cut goes through a plane of O₂, and leaves it partly filled, with O)", "on_the_relaxed_bare_face": "each element's outermost atom lies at a depth of 0.0 Å for O and 0.9 Å for Hf", "hse06_gap_eV": 6.04, "r2scan_rvv10_gap_without_spin_orbit_coupling_eV": 4.95, "spin_orbit_coupling_included": true, "bare_ionisation_energy_eV": 8.8, "bare_electron_affinity_eV": 2.76}, "film": {"formula": "Bi4Se3", "space_group": "R-3m", "lattice_lengths_A": [4.275, 4.275, 40.73], "face": "(0001)", "cells_in_the_ending": 1, "outer_planes_before_relaxing": "Bi, Bi at 1.7 Å", "on_the_relaxed_bare_face": "each element's outermost atom lies at a depth of 0.0 Å for Bi and 4.5 Å for Se", "note": "The lattice lengths are the unstrained crystal's, and the bare levels the strained film's.", "bare_work_function_eV": 4.23}, "fit": "5 cells of Bi₄Se₃(0001) on 3 of HfO₂(100), with [10-10] along [011], in 75.8 Å² and 161 atoms; the film is strained by −0.2% and −4.0% in the plane and +3.9% along its normal", "values": {"electron_barrier_eV": 2.04, "hole_barrier_eV": 4.0, "work_of_separation_J_per_m2": 0.4, "shortest_distance_across_A": 3.09, "interface_dipole_eV": -0.57}, "standard_errors": {}, "definitions": {"electron_barrier_eV": "The substrate's conduction edge less the Fermi level.", "hole_barrier_eV": "The Fermi level less the substrate's valence edge.", "work_of_separation_J_per_m2": "The energy to part the interface into two relaxed slabs, with the film still strained.", "shortest_distance_across_A": "The shortest distance between an atom of the substrate and one of the film.", "interface_dipole_eV": "How far joining raises the film's levels against the substrate's, from where a common vacuum level puts them."}, "search": ["the learned potential PET-MAD, with D3's dispersion, relaxed 32 placings of 2 pairs of endings, and has a work of separation of 0.44 J/m² for this one", "HfO₂ ends, before relaxing and in one cell of its face, in O, O at 0.5 Å, Hf at 1.1 Å, Hf at 1.4 Å (the cut goes through a plane of O₂, and leaves it partly filled, with O)", "Bi₄Se₃ ends, before relaxing and in one cell of its face, in Bi, Bi at 1.7 Å"], "other_endings": ["in the same DFT with Bi₄Se₃ ending in Se, Bi at 1.5 Å, which ranks 0.04 J/m² behind: electron barrier 2.59 eV, hole barrier 3.45 eV, dipole −0.60 eV and work of separation 0.36 J/m², with a bare work function of 4.75 eV for Bi₄Se₃ and Se–O nearest across (its joined cell's furthest atom, of O, moved 0.57 Å)"], "bonding": "shortest distance across 3.09 Å (Bi–O, the film's atom first); contacts within 1.17 times their covalent radii and 0.7 Å of both atoms' shortest: Bi–Hf 4.0 per nm² at 3.42–3.74 Å", "structure": {"cell_A": [[5.015, 5.037, 0.0], [-10.029, 5.037, 0.0], [0.0, 0.0, 46.08]], "symbols": "O O Hf Hf O O O O Hf Hf O O O O Hf Hf O O O O Hf Hf O O O O Hf Hf O O O O Hf Hf O O O O Hf Hf O O O O Hf Hf O O O O Hf Hf O O O O Hf Hf O O O O Hf Hf O O O O Hf Hf O O O O Hf Hf O O O O Hf Hf O O O O Hf Hf O O O O Hf Hf O O O O Hf Hf O O O O Hf Hf O O O O Hf Hf O O O O Hf Hf O O O O Hf Hf O O Se Bi Se Bi Se Bi Bi Se Bi Se Bi Se Bi Bi Se Bi Se Bi Se Bi Bi Se Bi Se Bi Se Bi Bi Se Bi Se Bi Se Bi Bi", "substrate_atoms": 126, "positions_from_the_learned_potential_A": [[-5.0, 3.82, 7.12], [-2.55, 6.16, 7.3], [-3.81, 7.57, 8.05], [-1.22, 4.99, 8.23], [-2.29, 8.47, 8.92], [-4.93, 6.32, 9.17], [-4.91, 8.83, 9.7], [-2.28, 5.88, 10.04], [-1.2, 7.55, 10.64], [-3.84, 5.01, 10.96], [-2.84, 8.31, 11.54], [-0.18, 6.3, 11.96], [-5.21, 3.77, 12.26], [-2.87, 5.73, 12.75], [-3.85, 7.56, 13.27], [-1.17, 5.04, 13.61], [-2.15, 8.25, 14.13], [-4.81, 6.3, 14.67], [-4.81, 8.82, 14.83], [-2.15, 5.73, 15.36], [-1.17, 7.56, 15.88], [-3.85, 5.04, 16.22], [-2.87, 8.25, 16.74], [-0.2, 6.3, 17.28], [-5.22, 3.78, 17.44], [-2.87, 5.73, 17.97], [-3.85, 7.56, 18.49], [-1.17, 5.04, 18.83], [-2.15, 8.25, 19.35], [-4.82, 6.29, 19.86], [-4.83, 8.82, 20.15], [-2.18, 5.79, 20.58], [-1.19, 7.53, 21.12], [-3.84, 5.06, 21.46], [-2.75, 8.4, 22.06], [-0.11, 6.34, 22.42], [-5.1, 3.84, 22.95], [-2.72, 5.96, 23.2], [-3.78, 7.55, 23.83], [-1.18, 5.12, 24.07], [-2.47, 8.7, 24.8], [-5.02, 6.41, 25.01], [-5.0, 8.85, 7.12], [-7.57, 6.16, 7.3], [1.2, 2.53, 8.05], [-6.24, 4.99, 8.23], [2.72, 3.43, 8.92], [0.08, 1.29, 9.17], [0.11, 3.79, 9.7], [-7.29, 5.88, 10.04], [-6.21, 7.55, 10.64], [-8.85, 5.01, 10.96], [2.18, 3.27, 11.54], [-5.2, 6.3, 11.96], [-5.21, 8.81, 12.26], [-7.88, 5.73, 12.75], [1.17, 2.52, 13.27], [-6.18, 5.04, 13.61], [2.87, 3.21, 14.13], [0.2, 1.26, 14.67], [0.2, 3.78, 14.83], [-7.16, 5.73, 15.36], [-6.18, 7.56, 15.88], [-8.86, 5.04, 16.22], [2.15, 3.21, 16.74], [-5.22, 6.3, 17.28], [-5.22, 8.82, 17.44], [-7.88, 5.73, 17.97], [1.17, 2.52, 18.49], [-6.18, 5.04, 18.83], [2.87, 3.21, 19.35], [0.19, 1.26, 19.86], [0.18, 3.78, 20.16], [-7.2, 5.79, 20.58], [-6.21, 7.54, 21.13], [-8.85, 5.05, 21.45], [2.26, 3.36, 22.07], [-5.13, 6.34, 22.42], [-5.11, 8.87, 22.92], [-7.73, 5.95, 23.21], [1.22, 2.49, 23.84], [-6.2, 5.09, 24.07], [2.54, 3.66, 24.82], [-0.03, 1.32, 25.0], [0.01, 3.82, 7.12], [2.46, 6.16, 7.3], [-3.81, 2.53, 8.05], [3.79, 4.99, 8.23], [-2.29, 3.43, 8.92], [0.08, 6.32, 9.17], [-4.91, 3.79, 9.7], [2.74, 5.88, 10.04], [-1.2, 2.52, 10.64], [1.18, 5.01, 10.96], [-2.84, 3.27, 11.54], [-0.18, 1.26, 11.96], [-0.19, 3.77, 12.26], [2.15, 5.73, 12.75], [-3.85, 2.52, 13.27], [3.85, 5.04, 13.61], [-2.15, 3.21, 14.13], [0.2, 6.3, 14.67], [-4.81, 3.78, 14.83], [2.87, 5.73, 15.36], [-1.17, 2.52, 15.88], [1.17, 5.04, 16.22], [-2.87, 3.21, 16.74], [-0.2, 1.26, 17.28], [-0.2, 3.78, 17.44], [2.15, 5.73, 17.97], [-3.85, 2.52, 18.49], [3.85, 5.04, 18.83], [-2.15, 3.21, 19.35], [0.19, 6.29, 19.86], [-4.83, 3.78, 20.16], [2.83, 5.78, 20.58], [-1.2, 2.49, 21.12], [1.18, 5.05, 21.46], [-2.75, 3.37, 22.06], [-0.09, 1.31, 22.41], [-0.09, 3.85, 22.96], [2.3, 5.96, 23.18], [-3.76, 2.52, 23.83], [3.8, 5.07, 24.05], [-2.44, 3.66, 24.8], [0.02, 6.41, 25.01], [-4.92, 8.35, 38.96], [2.78, 4.0, 37.45], [0.46, 4.7, 35.51], [2.16, 6.41, 33.65], [2.84, 4.08, 32.11], [0.56, 4.87, 29.29], [-4.81, 8.59, 27.49], [2.1, 6.34, 38.96], [-0.22, 7.03, 37.45], [-2.54, 7.72, 35.51], [-5.87, 4.39, 33.65], [-0.17, 7.11, 32.11], [-2.49, 7.87, 29.24], [-2.72, 1.46, 27.49], [1.1, 2.31, 38.96], [-1.23, 3.0, 37.45], [-3.55, 3.7, 35.51], [-1.86, 5.4, 33.65], [-1.17, 3.08, 32.11], [-3.43, 3.78, 29.26], [1.24, 2.49, 27.59], [-5.92, 4.32, 38.96], [-8.25, 5.01, 37.45], [-0.54, 0.67, 35.51], [1.15, 2.38, 33.65], [-8.19, 5.09, 32.11], [-0.46, 0.79, 29.34], [-5.76, 4.52, 27.53], [-1.91, 5.33, 38.96], [-4.24, 6.02, 37.45], [-6.56, 6.72, 35.51], [-4.87, 8.42, 33.65], [-4.17, 6.09, 32.11], [-6.42, 6.85, 29.29], [-1.77, 5.53, 27.53]], "relaxed_positions_A": [[-5.0, 3.82, 7.12], [-2.55, 6.16, 7.3], [-3.81, 7.57, 8.05], [-1.22, 4.99, 8.23], [-2.29, 8.47, 8.92], [-4.93, 6.32, 9.17], [-4.91, 8.83, 9.7], [-2.28, 5.88, 10.04], [-1.2, 7.55, 10.64], [-3.84, 5.01, 10.96], [-2.84, 8.31, 11.54], [-0.18, 6.3, 11.96], [-5.21, 3.77, 12.26], [-2.87, 5.73, 12.75], [-3.85, 7.56, 13.27], [-1.17, 5.04, 13.61], [-2.15, 8.25, 14.13], [-4.81, 6.3, 14.67], [-4.81, 8.82, 14.83], [-2.15, 5.73, 15.36], [-1.17, 7.56, 15.88], [-3.85, 5.04, 16.22], [-2.87, 8.25, 16.74], [-0.2, 6.3, 17.28], [-5.22, 3.78, 17.44], [-2.87, 5.73, 17.97], [-3.85, 7.56, 18.49], [-1.17, 5.04, 18.83], [-2.15, 8.25, 19.35], [-4.82, 6.29, 19.84], [-4.83, 8.82, 20.14], [-2.17, 5.78, 20.57], [-1.18, 7.53, 21.13], [-3.82, 5.05, 21.46], [-2.77, 8.37, 22.03], [-0.12, 6.32, 22.41], [-5.11, 3.83, 22.94], [-2.72, 5.94, 23.19], [-3.8, 7.52, 23.83], [-1.19, 5.1, 24.09], [-2.48, 8.67, 24.76], [-5.03, 6.41, 24.98], [-5.0, 8.85, 7.12], [-7.57, 6.16, 7.3], [1.2, 2.53, 8.05], [-6.24, 4.99, 8.23], [2.72, 3.43, 8.92], [0.08, 1.29, 9.17], [0.11, 3.79, 9.7], [-7.29, 5.88, 10.04], [-6.21, 7.55, 10.64], [-8.85, 5.01, 10.96], [2.18, 3.27, 11.54], [-5.2, 6.3, 11.96], [-5.21, 8.81, 12.26], [-7.88, 5.73, 12.75], [1.17, 2.52, 13.27], [-6.18, 5.04, 13.61], [2.87, 3.21, 14.13], [0.2, 1.26, 14.67], [0.2, 3.78, 14.83], [-7.16, 5.73, 15.36], [-6.18, 7.56, 15.88], [-8.86, 5.04, 16.22], [2.15, 3.21, 16.74], [-5.22, 6.3, 17.28], [-5.22, 8.82, 17.44], [-7.88, 5.73, 17.97], [1.17, 2.52, 18.49], [-6.18, 5.04, 18.83], [2.87, 3.21, 19.35], [0.2, 1.25, 19.84], [0.18, 3.78, 20.15], [-7.18, 5.78, 20.57], [-6.19, 7.54, 21.14], [-8.83, 5.05, 21.46], [2.24, 3.33, 22.04], [-5.13, 6.32, 22.4], [-5.13, 8.86, 22.9], [-7.73, 5.93, 23.2], [1.21, 2.47, 23.84], [-6.21, 5.06, 24.09], [2.53, 3.64, 24.78], [-0.02, 1.32, 24.97], [0.01, 3.82, 7.12], [2.46, 6.16, 7.3], [-3.81, 2.53, 8.05], [3.79, 4.99, 8.23], [-2.29, 3.43, 8.92], [0.08, 6.32, 9.17], [-4.91, 3.79, 9.7], [2.74, 5.88, 10.04], [-1.2, 2.52, 10.64], [1.18, 5.01, 10.96], [-2.84, 3.27, 11.54], [-0.18, 1.26, 11.96], [-0.19, 3.77, 12.26], [2.15, 5.73, 12.75], [-3.85, 2.52, 13.27], [3.85, 5.04, 13.61], [-2.15, 3.21, 14.13], [0.2, 6.3, 14.67], [-4.81, 3.78, 14.83], [2.87, 5.73, 15.36], [-1.17, 2.52, 15.88], [1.17, 5.04, 16.22], [-2.87, 3.21, 16.74], [-0.2, 1.26, 17.28], [-0.2, 3.78, 17.44], [2.15, 5.73, 17.97], [-3.85, 2.52, 18.49], [3.85, 5.04, 18.83], [-2.15, 3.21, 19.35], [0.2, 6.29, 19.84], [-4.83, 3.78, 20.14], [2.85, 5.77, 20.57], [-1.19, 2.49, 21.13], [1.19, 5.04, 21.47], [-2.78, 3.33, 22.02], [-0.1, 1.29, 22.39], [-0.1, 3.83, 22.95], [2.3, 5.94, 23.17], [-3.77, 2.49, 23.84], [3.81, 5.05, 24.07], [-2.43, 3.62, 24.76], [0.04, 6.4, 24.99], [-4.95, 8.33, 38.83], [2.75, 3.98, 37.32], [0.43, 4.68, 35.38], [2.12, 6.38, 33.52], [2.81, 4.04, 31.96], [0.52, 4.87, 29.26], [-4.85, 8.62, 27.37], [2.07, 6.31, 38.83], [-0.25, 7.0, 37.32], [-2.58, 7.7, 35.38], [-5.9, 4.37, 33.52], [-0.2, 7.08, 31.96], [-2.55, 7.86, 29.13], [-2.71, 1.41, 27.45], [1.07, 2.28, 38.83], [-1.26, 2.97, 37.32], [-3.58, 3.67, 35.38], [-1.89, 5.37, 33.52], [-1.2, 3.04, 31.96], [-3.46, 3.74, 29.2], [1.18, 2.46, 27.58], [-5.95, 4.3, 38.83], [-8.28, 4.99, 37.32], [-0.57, 0.65, 35.38], [1.12, 2.35, 33.52], [-8.21, 5.06, 31.96], [-0.49, 0.73, 29.34], [-5.76, 4.45, 27.43], [-1.94, 5.3, 38.83], [-4.27, 5.99, 37.32], [-6.59, 6.69, 35.38], [-4.9, 8.4, 33.52], [-4.2, 6.06, 31.96], [-6.41, 6.82, 29.17], [-1.8, 5.49, 27.46]], "largest_force_eV_per_A": 0.052}, "notes_on_the_results": {"warnings": ["HfO₂'s bare levels, and so the dipole, are those of its partly filled plane, and may be far from a real surface's. So may the line-up, where the crystals hardly bond.", "Bi₄Se₃ has few states at its Fermi level, which its faces, strain or doping can therefore move, and it's calculated without spin–orbit coupling."]}, "run_times": ["structure search with the learned potential PET-MAD and D3 (161 atoms): 309 s on 16 vCPUs (AMD EPYC).", "r²SCAN+rVV10 potentials and edges of a bulk crystal in our DFT code (12 atoms): 10 s on 16 vCPUs (Intel Xeon).", "HSE06 band edges of a bulk crystal in our DFT code (12 atoms): 11 s on 16 vCPUs (AMD EPYC).", "r²SCAN+rVV10 relaxation of a slab in our DFT code, 5 runs (35 to 161 atoms): 55 to 1,285 s each on 16 vCPUs (AMD EPYC).", "r²SCAN+rVV10 single point of a slab in our DFT code, 2 runs (161 atoms): 511 to 575 s each on 60 vCPUs (Intel Xeon).", "r²SCAN+rVV10 single point of a slab in our DFT code, 3 runs (35 to 126 atoms): 72 to 465 s each on 16 vCPUs (AMD EPYC, Intel Xeon)."]}